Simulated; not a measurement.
{"series": "Adsorption of the monoaminosilanes on hydroxylated α-Al₂O₃(0001), with 15.3 bridging OH per nm²", "what_changes": "the amino group", "about": "These values are gathered from the members' own records, and the series may have further members that aren't given here. A pair of members is compared in the methods that have both. The methods disagree on it if two put it in opposite orders, each by more than any stated margin, and it's otherwise too close to tell if one is within that margin. Signs are counted likewise. A percentage is null where the mean size is within the margin. Agreement between methods doesn't show that they're right.", "quantities": [{"quantity": "adsorption energy, in eV", "methods_and_checks": ["Plane-wave PAW DFT, with one adsorbate in a periodic slab's cell. A learned potential proposed the poses, r²SCAN+rVV10 relaxed the best, and the other functionals took its lowest structure, which they relaxed again on metals and left as it was elsewhere, so another form may be lower in them. Each value is for the lowest structure found in which the adsorbate stays whole, counted from the clean slab and the free adsorbate, and is negative for binding. A member that reacted in every start, or in effect in its lowest structure, is missing. Reactions weren't searched for and no barrier was calculated, so a member with no remark on a lower product may be only metastable too. Members can also differ in their cell, as each one's coverage shows, and unlike surfaces in their slab's thickness and in how fully they're ended."], "members": [{"member": "SiH3(NEt2)", "note": "0.7 per nm²; hydrogen-bonded; its class is unchecked against measurements", "r²SCAN+rVV10": -0.74, "rev-vdW-DF2": -0.66, "RPBE-D3": -0.75, "HSE06-D3": -0.82, "ωB97M-V": -0.79}, {"member": "SiH3(NiPr2)", "note": "0.7 per nm²; no bond to the surface; its class is unchecked against measurements", "r²SCAN+rVV10": -0.68, "rev-vdW-DF2": -0.58, "RPBE-D3": -0.73, "HSE06-D3": -0.74, "ωB97M-V": -0.74}, {"member": "SiH3(NsBu2)", "note": "0.7 per nm²; no bond to the surface; its class is unchecked against measurements", "r²SCAN+rVV10": -0.83, "rev-vdW-DF2": -0.7, "RPBE-D3": -0.88, "HSE06-D3": -0.9, "ωB97M-V": -0.91}, {"member": "SiH3(NSi2H6)", "note": "0.7 per nm²; hydrogen-bonded; its class is unchecked against measurements", "r²SCAN+rVV10": -0.58, "rev-vdW-DF2": -0.55, "RPBE-D3": -0.66, "HSE06-D3": -0.77, "ωB97M-V": -0.66}], "agreement": {"margin": 0.05, "all methods": {"on_each_member's_sign": {"agree": 4, "disagree": 0}, "on_each_pair's_order": {"agree": 2, "disagree": 0, "too_close_to_tell": 4}}, "rev-vdW-DF2 against r²SCAN+rVV10": {"on_each_member's_sign": {"agree": 4, "disagree": 0}, "on_each_pair's_order": {"agree": 4, "disagree": 0, "too_close_to_tell": 2}, "mean_difference": 0.085, "mean_absolute_difference_as_percent_of_the_mean_size": 12.0, "mean_absolute_difference_in_changes_between_members_as_percent_of_their_mean_size": 39.5}, "RPBE-D3 against r²SCAN+rVV10": {"on_each_member's_sign": {"agree": 4, "disagree": 0}, "on_each_pair's_order": {"agree": 5, "disagree": 0, "too_close_to_tell": 1}, "mean_difference": -0.0475, "mean_absolute_difference_as_percent_of_the_mean_size": 6.7, "mean_absolute_difference_in_changes_between_members_as_percent_of_their_mean_size": 25.9}, "HSE06-D3 against r²SCAN+rVV10": {"on_each_member's_sign": {"agree": 4, "disagree": 0}, "on_each_pair's_order": {"agree": 4, "disagree": 0, "too_close_to_tell": 2}, "mean_difference": -0.1, "mean_absolute_difference_as_percent_of_the_mean_size": 14.1, "mean_absolute_difference_in_changes_between_members_as_percent_of_their_mean_size": 49.4}, "ωB97M-V against r²SCAN+rVV10": {"on_each_member's_sign": {"agree": 4, "disagree": 0}, "on_each_pair's_order": {"agree": 5, "disagree": 0, "too_close_to_tell": 1}, "mean_difference": -0.0675, "mean_absolute_difference_as_percent_of_the_mean_size": 9.5, "mean_absolute_difference_in_changes_between_members_as_percent_of_their_mean_size": 13.6}}}]}